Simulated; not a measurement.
{"material": "A monolayer of SnS, of SnS's type, at +2% strain along x (with y held), with 180° walls", "series": ["180° walls in a monolayer of SnS: the strain along x (with y held) changes"], "method": "Plane-wave PAW DFT in VASP, with static nuclei and no spin or spin–orbit coupling, for a free-standing layer. The layer's type of structure is assumed, and it may never have been made in that form. Stripes of the two polarities, with two uncharged walls along the first lattice vector, are relaxed in r²SCAN+rVV10, PBEsol and LDA, each on its own uniform layer's lattice, at 400 eV and 8×1 k-points in the wider cell. The starts aren't shaken, so a wall may be at a minimum or at the top of its barrier to motion, and no reconstruction was searched for. The FFT grids are set by hand, so that compared runs share them, and VASP warns wherever one is under its accurate size.", "definitions": "The layer has two puckered planes, in a rectangular cell of 4 atoms. Its polar shift is the metals' along x (armchair), against the chalcogens that they face across the layer. A wall's energy is half the stripes' over the uniform layer's in the same cell, per length, and is negative if stripes are preferred. It's a lone wall's only where the stripes reach nearly the whole uniform shift. Its width is twice the uniform shift over the steepest gradient between rows, and so can't be much under their spacing.", "known_errors": ["These walls weren't checked against measurements. Their energy follows the depth of the polar well, which differs widely between the methods."], "doubts": ["Some of these results are doubtful; see the notes after them."], "walls that start on a row with an upper metal, in a period of 6 cells": {"the_stripes_vanish_in": ["PBEsol", "LDA"], "energy_of_a_wall_meV_per_A": {"r²SCAN+rVV10": 71.4}, "share_of_the_uniform_shift_that_the_stripes_reach": {"r²SCAN+rVV10": 1.0}, "r²SCAN+rVV10": {"distance_between_walls_A": 11.9, "polar_shift_of_each_row_A": [0.0, 0.346, 0.464, 0.475, 0.464, 0.346, 0.0, -0.346, -0.464, -0.475, -0.464, -0.346], "polar_shift_with_no_walls_A": 0.476}}, "walls that start on a row with an upper metal, in a period of 10 cells": {"energy_of_a_wall_meV_per_A": {"r²SCAN+rVV10": 71.46, "PBEsol": 12.32, "LDA": 8.76}, "width_A": {"r²SCAN+rVV10": 5.5}, "share_of_the_uniform_shift_that_the_stripes_reach": {"r²SCAN+rVV10": 1.0, "PBEsol": 0.84, "LDA": 0.67}, "r²SCAN+rVV10": {"distance_between_walls_A": 19.8, "polar_shift_of_each_row_A": [0.0, 0.348, 0.466, 0.475, 0.473, 0.473, 0.473, 0.475, 0.466, 0.348, 0.0, -0.348, -0.466, -0.475, -0.473, -0.473, -0.473, -0.475, -0.466, -0.348], "polar_shift_with_no_walls_A": 0.476}}, "walls that start between two rows, in a period of 6 cells": {"the_stripes_vanish_in": ["PBEsol", "LDA"], "energy_of_a_wall_meV_per_A": {"r²SCAN+rVV10": 68.99}, "share_of_the_uniform_shift_that_the_stripes_reach": {"r²SCAN+rVV10": 1.01}, "r²SCAN+rVV10": {"distance_between_walls_A": 11.9, "polar_shift_of_each_row_A": [-0.306, 0.306, 0.38, 0.479, 0.479, 0.38, 0.306, -0.306, -0.38, -0.479, -0.479, -0.38], "polar_shift_with_no_walls_A": 0.476}}, "walls that start between two rows, in a period of 10 cells": {"energy_of_a_wall_meV_per_A": {"r²SCAN+rVV10": 69.13, "PBEsol": 12.32, "LDA": 8.76}, "width_A": {"r²SCAN+rVV10": 3.2}, "share_of_the_uniform_shift_that_the_stripes_reach": {"r²SCAN+rVV10": 1.01, "PBEsol": 0.84, "LDA": 0.67}, "r²SCAN+rVV10": {"distance_between_walls_A": 19.8, "polar_shift_of_each_row_A": [-0.306, 0.306, 0.382, 0.481, 0.474, 0.474, 0.474, 0.474, 0.481, 0.382, 0.306, -0.306, -0.382, -0.481, -0.474, -0.474, -0.474, -0.474, -0.481, -0.382], "polar_shift_with_no_walls_A": 0.476}}, "lower_wall_in_the_wider_stripes": {"r²SCAN+rVV10": "between two rows", "PBEsol": "too close to tell", "LDA": "too close to tell"}, "methods_agree_on_its_energy's_sign": "yes", "r²SCAN+rVV10_structure_of_the_wider_stripes_with_walls_between_two_rows": {"cell_A": [[4.4226, 0.0, 0.0], [0.0, 39.6473, 0.0], [0.0, 0.0, 17.0]], "fractional_positions": {"Sn": "0.9646 0.9991 0.5861; 0.6263 0.0509 0.4139; 0.1436 0.0998 0.5837; 0.6674 0.1506 0.4126; 0.1711 0.1999 0.5857; 0.6712 0.2503 0.4132; 0.1712 0.2997 0.5868; 0.6711 0.3501 0.4143; 0.1674 0.3994 0.5874; 0.6436 0.4502 0.4163; 0.1263 0.4991 0.5861; 0.4646 0.5509 0.4139; 0.9473 0.5998 0.5837; 0.4235 0.6506 0.4126; 0.9198 0.6999 0.5857; 0.4197 0.7503 0.4132; 0.9197 0.7997 0.5868; 0.4198 0.8501 0.4143; 0.9235 0.8994 0.5874; 0.4473 0.9502 0.4163", "S": "0.5571 0.0502 0.5620; 0.0338 0.9998 0.4380; 0.5587 0.1497 0.5608; 0.0573 0.0998 0.4346; 0.5640 0.2499 0.5618; 0.0639 0.2003 0.4370; 0.5639 0.3497 0.5630; 0.0640 0.3001 0.4382; 0.5573 0.4502 0.5654; 0.0587 0.4003 0.4392; 0.5338 0.5502 0.5620; 0.0571 0.4998 0.4380; 0.5322 0.6497 0.5608; 0.0336 0.5998 0.4346; 0.5269 0.7499 0.5618; 0.0270 0.7003 0.4370; 0.5270 0.8497 0.5630; 0.0269 0.8001 0.4382; 0.5336 0.9502 0.5654; 0.0322 0.9003 0.4392"}}, "notes_on_the_results": {"doubts": ["In PBEsol and LDA even the wider stripes stay under 90% of the uniform shift, so the walls overlap. Their energy then isn't a lone wall's, and no width is given."]}, "run_times": ["r²SCAN+rVV10 relaxation in VASP, 2 runs (4 atoms): 745 to 1,069 s each on 16 vCPUs (AMD EPYC).", "r²SCAN+rVV10 relaxation in VASP, 3 runs (4 atoms): 230 to 1,038 s each on 8 vCPUs (AMD EPYC).", "r²SCAN+rVV10 relaxation in VASP, 9 runs (24 to 40 atoms): 306 to 4,240 s each on 32 vCPUs (AMD EPYC).", "PBEsol relaxation in VASP, 4 runs (4 atoms): 88 to 712 s each on 8 vCPUs (AMD EPYC, Intel Xeon).", "PBEsol relaxation in VASP, 8 runs (24 to 40 atoms): 170 to 2,172 s each on 32 vCPUs (AMD EPYC, Intel Xeon).", "LDA relaxation in VASP, 4 runs (4 atoms): 74 to 709 s each on 8 vCPUs (AMD EPYC, Intel Xeon).", "LDA relaxation in VASP, 8 runs (24 to 40 atoms): 113 to 1,952 s each on 32 vCPUs (AMD EPYC, Intel Xeon)."]}